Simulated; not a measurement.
{"material": "Pm-3m NbRh₃(100) on I-4 ZnGa₂Se₄(100)", "family": "metals on semiconductors and insulators", "design": {"substrate": "ZnGa2Se4", "film": "NbRh3", "fit": 1}, "method": "One abrupt interface between two stoichiometric slabs in vacuum, at 0 K, with the film strained to the substrate. Indices are on the axes of each space group's standard setting. Each crystal was relaxed beforehand in r²SCAN+rVV10 in VASP. The learned potential PET-MAD ranked its faces and endings, and with D3 chose the arrangement, and but for magnetic metals and some other magnets set the film's thinning and inner displacements and each slab's far face, which DFT holds as they are. r²SCAN+rVV10 in our DFT code (PAW, 480 eV, dipole correction) relaxed up to 6 Å on each side of the interface, and the same atoms of each slab alone, for up to three pairs of endings. The values are those of the pair with the highest work of separation less the cost of its two cuts, which is the potential's less what the bare slabs gain in DFT. Band edges are those of the unstrained bulk crystals in HSE06, plus any spin–orbit shift from r²SCAN in VASP, lined up by the atoms' potentials in each slab's middle, and followed to the interface along any field there.", "check_against_measurements": {"summary": "The barriers were compared with published measurements on 249 pairs, whatever face was measured and with a pair's two barriers related by its measured gap, and were 0.45 eV off for electrons and 0.53 for holes (root mean square), with the largest misses on wide gaps. Their differences between two substrates under one metal beat predicting none, though for electrons only narrowly without the gaps of over 5 eV, but those between two metals on one substrate didn't: they were 0.44 eV off against 0.38, though 70% of those measured at 0.2 eV or more had the right sign. The works were compared with those of 62 pairs, mostly from liquid drops on ceramics or glass and then raised by 28% (the median by which the solid metals' calculated surface energies exceed their liquids' measured surface tensions), and were 0.76 J/m² too high on average, most of all on nitrides, SiC and diamond, and their differences were worse than predicting none (1.04 against 0.54 J/m²). The dipole is unchecked. Where two metals' barriers were calculated to differ by 0.65 eV or more, the measured difference was typically a third of that, so a ranking of metals is the calculation's, and may not hold in real contacts. The 25 electron barriers that were calculated at 0.6 eV or less, with 1.5 eV or more for holes, were 0.5 eV too low on average. About a fifth of the library was added after this comparison: most of its magnets, ordered alloys and semimetals, every crystal of over 24 atoms, and those with Pr, Nd or a noble gas. Eleven electron barriers with those metals, seven of them Cr's, were then 0.77 eV off, or 0.43 without Cr on BN, which was 2.2 eV too low. Three more were stopped unfinished.", "properties": {"electron barrier": {"bar": "missed, with an error in a change of substrate of 0.63 eV, against a bar of 0.40 and 1.31 for predicting no change", "least_change_taken_as_resolved": "0.65 eV"}, "hole barrier": {"bar": "missed, with an error in a change of substrate of 0.80 eV, against a bar of 0.40 and 1.71 for predicting no change", "least_change_taken_as_resolved": "0.8 eV"}}, "failed": {"a barrier's change between two metals on one substrate": "an error of 0.44 eV, against a bar of 0.40 and 0.38 for predicting no change", "work of separation": "an error in a change of 1.04 J/m², against a bar of 0.45 and 0.54 for predicting no change"}}, "known_limit": "Against measurements of liquid metals on crystals with a gap, this method's works of separation did worse than predicting no change. They are those of ideal, clean faces, and can be many times the measured ones, above all on diamond, SiC and nitrides. Our DFT code often warns that a k-mesh, which is shifted off Γ, lacks the crystal's symmetry. For 107 bulk crystals with that warning, the HSE06 gaps were within 0.1 eV of VASP's. Its effect on the slabs is untested.", "warnings": ["Nothing tests how far the two crystals would react in time, or whether this interface could be grown. Other faces, endings or oxygen contents can give very different values."], "caution": "Some of these results are doubtful; see the notes after them.", "substrate": {"formula": "ZnGa2Se4", "space_group": "I-4", "lattice_lengths_A": [5.533, 5.533, 10.876], "face": "(100)", "cells_in_the_ending": 1, "outer_planes_before_relaxing": "Se₂, ZnGa₂ at 1.5 Å, Se₄ at 2.9 Å (the cut goes through a plane of Se₄, and leaves it partly filled, with Se₂)", "on_the_relaxed_bare_face": "each element's outermost atom lies at a depth of 0.0 Å for Se, 1.3 Å for Ga and 1.8 Å for Zn", "hse06_gap_eV": 2.43, "r2scan_rvv10_gap_without_spin_orbit_coupling_eV": 2.05, "spin_orbit_coupling_included": true, "bare_ionisation_energy_eV": 6.77, "bare_electron_affinity_eV": 4.34}, "film": {"formula": "NbRh3", "space_group": "Pm-3m", "lattice_lengths_A": [3.86, 3.86, 3.86], "face": "(100)", "cells_in_the_ending": 1, "outer_planes_before_relaxing": "Rh₂, NbRh at 1.9 Å", "on_the_relaxed_bare_face": "each element's outermost atom lies at a depth of 0.0 Å for Rh and 1.7 Å for Nb", "note": "The lattice lengths are the unstrained crystal's, and the bare levels the strained film's.", "bare_work_function_eV": 4.67}, "fit": "4 cells of NbRh₃(100) on 1 of ZnGa₂Se₄(100), with [011] along [010], in 60.2 Å² and 97 atoms; the film is strained by +1.4% and −0.4% in the plane and −0.4% along its normal", "values": {"electron_barrier_eV": 1.55, "hole_barrier_eV": 0.87, "work_of_separation_J_per_m2": 2.34, "shortest_distance_across_A": 2.38, "interface_dipole_eV": -1.22}, "standard_errors": {}, "definitions": {"electron_barrier_eV": "The substrate's conduction edge less the Fermi level.", "hole_barrier_eV": "The Fermi level less the substrate's valence edge.", "work_of_separation_J_per_m2": "The energy to part the interface into two relaxed slabs, with the film still strained.", "shortest_distance_across_A": "The shortest distance between an atom of the substrate and one of the film.", "interface_dipole_eV": "How far joining raises the film's levels against the substrate's, from where a common vacuum level puts them."}, "search": ["the learned potential PET-MAD, with D3's dispersion, relaxed 32 placings of 2 pairs of endings, and has a work of separation of 2.37 J/m² for this one", "ZnGa₂Se₄ ends, before relaxing and in one cell of its face, in Se₂, ZnGa₂ at 1.5 Å, Se₄ at 2.9 Å (the cut goes through a plane of Se₄, and leaves it partly filled, with Se₂)", "NbRh₃ ends, before relaxing and in one cell of its face, in Rh₂, NbRh at 1.9 Å"], "other_endings": ["in the same DFT with NbRh₃ ending in NbRh, Rh₂ at 1.9 Å, which ranks 0.11 J/m² behind: electron barrier 1.15 eV, hole barrier 1.28 eV, dipole −0.63 eV and work of separation 2.24 J/m², with a bare work function of 4.86 eV for NbRh₃ and Rh–Zn nearest across (its joined cell's furthest atom, of Zn, moved 3.76 Å; less sure, for a rearranged joined cell and the start of a reaction or of mixing)"], "bonding": "shortest distance across 2.38 Å (Rh–Se, the film's atom first); contacts within 1.17 times their covalent radii and 0.7 Å of both atoms' shortest: Rh–Se 13.3 per nm² at 2.38–2.57 Å, Rh–Ga 8.3 per nm² at 2.51–2.99 Å, Rh–Zn 6.6 per nm² at 2.55–2.96 Å", "structure": {"cell_A": [[5.533, 0.0, 0.0], [0.0, 10.876, 0.0], [0.0, 0.0, 43.2]], "symbols": "Se Se Zn Ga Ga Se Se Se Se Zn Ga Ga Se Se Se Se Zn Ga Ga Se Se Se Se Zn Ga Ga Se Se Se Se Zn Ga Ga Se Se Se Se Zn Ga Ga Se Se Se Se Zn Ga Ga Se Se Nb Rh Rh Rh Nb Rh Rh Rh Nb Rh Rh Rh Nb Rh Rh Rh Nb Rh Rh Rh Nb Rh Rh Rh Nb Rh Rh Rh Nb Rh Rh Rh Nb Rh Rh Rh Nb Rh Rh Rh Nb Rh Rh Rh Nb Rh Rh Rh", "substrate_atoms": 49, "positions_from_the_learned_potential_A": [[1.45, 1.27, 6.61], [4.11, 4.16, 6.72], [0.33, 0.43, 8.45], [5.2, 5.01, 8.54], [2.74, 2.65, 7.96], [4.11, 6.92, 9.48], [1.46, 9.43, 9.53], [1.4, 3.94, 9.67], [4.12, 1.5, 9.68], [2.76, 5.48, 11.0], [2.79, 10.86, 10.98], [0.01, 8.17, 11.0], [1.34, 1.43, 12.29], [4.23, 4.01, 12.32], [4.06, 9.43, 12.43], [1.44, 6.89, 12.47], [0.0, 0.0, 13.76], [0.0, 5.44, 13.76], [2.77, 2.72, 13.76], [4.1, 6.89, 15.06], [1.47, 9.43, 15.09], [1.29, 3.99, 15.2], [4.2, 1.45, 15.23], [2.77, 5.44, 16.53], [2.77, 0.0, 16.53], [0.0, 8.16, 16.53], [1.33, 1.45, 17.82], [4.24, 3.99, 17.86], [4.06, 9.43, 17.97], [1.44, 6.89, 18.0], [0.0, 0.0, 19.29], [0.0, 5.44, 19.29], [2.77, 2.72, 19.29], [4.06, 6.88, 20.58], [1.41, 9.34, 20.55], [1.3, 4.01, 20.76], [4.22, 1.43, 20.75], [2.72, 5.5, 22.12], [2.76, 10.75, 21.92], [5.48, 8.14, 22.06], [1.46, 1.29, 23.27], [4.43, 4.36, 23.44], [4.06, 9.45, 23.45], [1.24, 6.94, 23.7], [2.03, 8.89, 25.22], [4.67, 6.14, 25.38], [3.24, 2.46, 24.2], [1.67, 3.77, 25.62], [4.65, 0.87, 25.57], [4.6, 9.04, 36.53], [1.84, 9.03, 36.59], [0.45, 7.67, 34.74], [0.45, 10.39, 34.74], [4.6, 9.04, 32.77], [1.84, 9.03, 32.8], [0.46, 7.68, 30.93], [0.45, 10.39, 30.9], [4.63, 9.02, 28.87], [1.87, 9.02, 28.96], [0.48, 7.67, 27.09], [0.52, 10.36, 27.08], [4.6, 3.6, 36.53], [1.84, 3.59, 36.59], [0.45, 2.23, 34.74], [0.45, 4.95, 34.74], [4.6, 3.6, 32.77], [1.84, 3.59, 32.8], [0.45, 2.23, 30.91], [0.45, 4.96, 30.92], [4.56, 3.58, 28.97], [1.84, 3.56, 29.03], [0.44, 2.25, 27.12], [0.4, 4.98, 27.23], [1.84, 0.88, 36.53], [4.6, 0.88, 36.59], [3.22, 10.39, 34.74], [3.22, 2.23, 34.74], [1.83, 0.88, 32.77], [4.6, 0.87, 32.8], [3.22, 10.39, 30.91], [3.22, 2.22, 30.92], [1.84, 0.85, 28.91], [4.59, 0.88, 28.97], [3.22, 10.38, 27.07], [3.2, 2.25, 27.07], [1.84, 6.32, 36.53], [4.6, 6.31, 36.59], [3.22, 4.95, 34.74], [3.22, 7.67, 34.74], [1.83, 6.32, 32.77], [4.6, 6.31, 32.8], [3.22, 4.96, 30.93], [3.22, 7.68, 30.93], [1.85, 6.36, 28.93], [4.6, 6.33, 29.02], [3.19, 4.97, 27.15], [3.26, 7.65, 27.08]], "relaxed_positions_A": [[1.45, 1.27, 6.61], [4.11, 4.16, 6.72], [0.33, 0.43, 8.45], [5.2, 5.01, 8.54], [2.74, 2.65, 7.96], [4.11, 6.92, 9.48], [1.46, 9.43, 9.53], [1.4, 3.94, 9.67], [4.12, 1.5, 9.68], [2.76, 5.48, 11.0], [2.79, 10.86, 10.98], [0.01, 8.17, 11.0], [1.34, 1.43, 12.29], [4.23, 4.01, 12.32], [4.06, 9.43, 12.43], [1.44, 6.89, 12.47], [0.0, 0.0, 13.76], [0.0, 5.44, 13.76], [2.77, 2.72, 13.76], [4.1, 6.89, 15.06], [1.47, 9.43, 15.09], [1.29, 3.99, 15.2], [4.2, 1.45, 15.23], [2.77, 5.44, 16.53], [2.77, 0.0, 16.53], [0.0, 8.16, 16.53], [1.33, 1.45, 17.82], [4.24, 3.99, 17.86], [4.06, 9.43, 17.97], [1.44, 6.89, 18.0], [0.0, 0.0, 19.29], [0.0, 5.44, 19.29], [2.77, 2.72, 19.29], [4.05, 6.88, 20.56], [1.4, 9.32, 20.52], [1.29, 4.0, 20.76], [4.21, 1.43, 20.75], [2.72, 5.49, 22.12], [2.73, 10.76, 21.88], [5.45, 8.15, 22.04], [1.43, 1.27, 23.26], [4.44, 4.38, 23.46], [4.05, 9.49, 23.43], [1.19, 6.94, 23.69], [2.13, 8.82, 25.18], [4.67, 6.13, 25.42], [3.24, 2.44, 24.14], [1.72, 3.75, 25.65], [4.64, 0.89, 25.61], [4.62, 9.04, 36.56], [1.85, 9.03, 36.61], [0.46, 7.67, 34.77], [0.47, 10.39, 34.77], [4.61, 9.03, 32.8], [1.85, 9.03, 32.83], [0.47, 7.68, 30.94], [0.47, 10.39, 30.92], [4.64, 9.02, 28.88], [1.87, 9.04, 28.99], [0.5, 7.68, 27.12], [0.51, 10.36, 27.11], [4.62, 3.6, 36.56], [1.85, 3.59, 36.61], [0.46, 2.23, 34.77], [0.47, 4.95, 34.77], [4.61, 3.6, 32.8], [1.85, 3.59, 32.83], [0.46, 2.23, 30.94], [0.47, 4.96, 30.94], [4.58, 3.59, 28.97], [1.85, 3.57, 29.06], [0.45, 2.26, 27.16], [0.43, 4.97, 27.24], [1.85, 0.88, 36.56], [4.62, 0.87, 36.61], [3.23, 10.39, 34.77], [3.23, 2.23, 34.77], [1.85, 0.88, 32.8], [4.62, 0.87, 32.83], [3.24, 10.38, 30.93], [3.23, 2.22, 30.94], [1.85, 0.85, 28.92], [4.61, 0.87, 29.01], [3.24, 10.37, 27.1], [3.2, 2.26, 27.12], [1.85, 6.32, 36.56], [4.62, 6.31, 36.61], [3.23, 4.95, 34.77], [3.23, 7.67, 34.77], [1.85, 6.32, 32.8], [4.62, 6.31, 32.83], [3.23, 4.96, 30.94], [3.24, 7.68, 30.94], [1.86, 6.36, 28.94], [4.62, 6.32, 29.05], [3.19, 4.96, 27.19], [3.27, 7.65, 27.13]], "largest_force_eV_per_A": 0.026}, "notes_on_the_results": {"warnings": ["ZnGa₂Se₄'s bare levels, and so the dipole, are those of its partly filled plane, and may be far from a real surface's. So may the line-up, where the crystals hardly bond.", "The joined cell has rearranged, moving an atom of Zn in ZnGa₂Se₄ by 3.0 Å, and another search could end elsewhere.", "The crystals have begun to react or mix, and the values include that. These atoms have lost at least half of their shortest bonds to their own crystal, and are bonded to the other: 1 Se of ZnGa₂Se₄ (from Ga to Rh) and 1 Se of ZnGa₂Se₄ (from Zn to Rh)."]}, "run_times": ["structure search with the learned potential PET-MAD and D3 (97 atoms): 290 s on 16 vCPUs (AMD EPYC).", "r²SCAN+rVV10 potentials and edges of a bulk crystal in our DFT code (7 atoms): 11 s on 16 vCPUs (AMD EPYC).", "HSE06 band edges of a bulk crystal in our DFT code (7 atoms): 11 s on 16 vCPUs (AMD EPYC).", "r²SCAN+rVV10 relaxation of a slab in our DFT code, 5 runs (48 to 97 atoms): 50 to 489 s each on 16 vCPUs (AMD EPYC, Intel Xeon).", "r²SCAN+rVV10 single point of a slab in our DFT code, 5 runs (48 to 97 atoms): 35 to 422 s each on 16 vCPUs (AMD EPYC, Intel Xeon)."]}